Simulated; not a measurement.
{"title": "Ordered monolayers of R–PO(OH)₂ (R = phenyl) on bare ZrN(100)", "method": "Plane-wave PAW DFT in VASP 6.6.1, at 0 K with no vibrations. rev-vdW-DF2 relaxed the structures, and r²SCAN+rVV10, optB88-vdW and BEEF-vdW are single points on those. The three vdW-DFs use VASP's recommended PAW datasets at 500 eV, and r²SCAN+rVV10 harder ones at 600 eV. The single points have real-space projectors, a dipole correction and on a metal a finer mesh of k-points than the relaxations. Smearing is Gaussian, of 0.15 eV on a metal and otherwise 0.03, and energies are extrapolated to none. At each density, rigid molecules with extended chains were packed from random starts, the learned potential PET-MAD-S with D3 relaxed and varied the best of those, and DFT relaxed the lowest few. The free molecule is the lowest of up to four conformers, with its chain extended. A second search on the potential began from the lowest arrangements of the heads and their protons that it had found with ethyl tails. Further searches started with a ring lying flat on the face, and at each density also with an upright molecule beside it. That one was free to leave the face.", "known_errors": "This kind of calculation missed our marks against measured monolayers, each of which was compared at its measured density, or else at the one with the lowest energy per molecule. For 33 layers the change of work function was off by 0.5 to 0.6 eV (69 to 87%, by the functional), mostly too negative, which is about as poor as guessing one value. Only 8 of those were measured from a clean face, and there rev-vdW-DF2 was off by 0.4 eV (56%). The tilts of 22 were off by 23° (109%), mostly too large. The thicknesses of 13 were off by 18%, and the densities of 18 by 19%, both mostly too small. The energies are unchecked. A second, harder search of 55 random layers found a packing over 0.1 eV lower for 3 of them, by up to 0.3 eV (16%). It moved their changes of work function, which depend strongly on the packing, by about 0.14 eV (12%) on average, and by up to 1.6 eV. Finer k-points moved 16 layers' energies by at most 0.02 eV (0.3% on average). The layer is a perfect crystal with at most three molecules in its cell, on a flat face. So small a cell can space the heads unevenly, which overstates a layer's crowding. A real layer has disordered chains, domains and pinholes, and may rebuild the face, as thiolates do on Cu, Ag and Au by binding adatoms. The search started from the stated form of the head, with acidic protons free to move, so another form may be lower. No barrier to forming the layer, or to its falling apart, was calculated. The energies leave out the entropy that a gas loses on binding, and any solvent, so they don't by themselves say which density forms. ", "face": {"name": "bare ZrN(100)", "made": "The slab was cut from the bulk crystal, with 4 atomic layers. The lowest 2 are held at the bulk's places. It keeps the lattice constants of r²SCAN+rVV10, and was relaxed again in each layer's own cell.", "known_error": "This slab is thin: with four more planes, one layer's change of work function went from 0.13 to 0.28 eV, and the energy moved by at most 0.05 eV (4%)."}, "molecule": {"formula": "C₆H₇O₃P", "smiles": "OP(=O)(O)c1ccccc1", "R": "phenyl"}, "equation": "R–PO(OH)₂ → RPO₃H* + ½ H₂", "notation": "* marks what is on the face, and a negative energy is downhill from the clean face and the gas. A tilt is from the face's normal, and the thickness runs from the clean face's highest atom to each molecule's highest, both other than H, and is averaged over the cell's molecules. The change of work function is that of the vacuum level over the face, against that under the slab.", "layers": [{"molecules_per_nm²": 4.77, "area_per_molecule_Å²": 21.0, "molecules_in_the_cell": 2, "k_points": "6×6", "energy_of_the_equation_per_molecule_eV": {"rev-vdW-DF2": -4.13, "r²SCAN+rVV10": -4.52, "optB88-vdW": -4.51, "BEEF-vdW": -3.53}, "energy_per_area_in_rev-vdW-DF2_eV_per_nm²": -19.7, "change_of_work_function_eV": {"rev-vdW-DF2": -0.02, "r²SCAN+rVV10": 0.09, "optB88-vdW": 0.02, "BEEF-vdW": 0.09}, "work_function_of_the_clean_slab_eV": {"rev-vdW-DF2": 2.75, "r²SCAN+rVV10": 2.31, "optB88-vdW": 2.72, "BEEF-vdW": 2.72}, "tilt_of_each_tail_degrees": [28, 28], "thickness_Å": 7.0, "each_molecule's_bonds_to_the_face_Å": ["O–Zr 2.17, O–Zr 2.21", "O–Zr 2.17, O–Zr 2.21"], "packings_relaxed_with_the_potential": 237, "DFT's_other_packings_above_it_eV_per_molecule": [0.07]}, {"molecules_per_nm²": 3.82, "area_per_molecule_Å²": 26.2, "molecules_in_the_cell": 2, "k_points": "4×9", "energy_of_the_equation_per_molecule_eV": {"rev-vdW-DF2": -4.16, "r²SCAN+rVV10": -4.51, "optB88-vdW": -4.53, "BEEF-vdW": -3.78}, "energy_per_area_in_rev-vdW-DF2_eV_per_nm²": -15.9, "change_of_work_function_eV": {"rev-vdW-DF2": -0.02, "r²SCAN+rVV10": 0.11, "optB88-vdW": 0.03, "BEEF-vdW": 0.08}, "work_function_of_the_clean_slab_eV": {"rev-vdW-DF2": 2.73, "r²SCAN+rVV10": 2.29, "optB88-vdW": 2.7, "BEEF-vdW": 2.7}, "tilt_of_each_tail_degrees": [28, 42], "thickness_Å": 6.8, "each_molecule's_bonds_to_the_face_Å": ["O–Zr 2.19, O–Zr 2.23", "O–Zr 2.16, O–Zr 2.25"], "packings_relaxed_with_the_potential": 236, "DFT's_other_packings_above_it_eV_per_molecule": [0.01, 0.12]}, {"molecules_per_nm²": 3.18, "area_per_molecule_Å²": 31.4, "molecules_in_the_cell": 1, "k_points": "6×10", "energy_of_the_equation_per_molecule_eV": {"rev-vdW-DF2": -4.13, "r²SCAN+rVV10": -4.46, "optB88-vdW": -4.47, "BEEF-vdW": -3.83}, "energy_per_area_in_rev-vdW-DF2_eV_per_nm²": -13.1, "change_of_work_function_eV": {"rev-vdW-DF2": 0.01, "r²SCAN+rVV10": 0.13, "optB88-vdW": 0.05, "BEEF-vdW": 0.1}, "work_function_of_the_clean_slab_eV": {"rev-vdW-DF2": 2.73, "r²SCAN+rVV10": 2.28, "optB88-vdW": 2.7, "BEEF-vdW": 2.7}, "tilt_of_each_tail_degrees": [39], "thickness_Å": 6.6, "each_molecule's_bonds_to_the_face_Å": ["O–Zr 2.17, O–Zr 2.25"], "packings_relaxed_with_the_potential": 219, "DFT's_other_packings_above_it_eV_per_molecule": [0.0, 0.1]}], "between_the_densities": {"molecules_per_nm²_with_the_lowest_energy_per_molecule": {"rev-vdW-DF2": 3.82, "r²SCAN+rVV10": 4.77, "optB88-vdW": 3.82, "BEEF-vdW": 3.18}, "one_density_is_within_0.05_eV_of_the_lowest_in_every_method": true, "energy_of_each_added_molecule_eV": {"from 3.18 to 3.82 per nm²": {"rev-vdW-DF2": -4.3, "r²SCAN+rVV10": -4.8, "optB88-vdW": -4.8, "BEEF-vdW": -3.5}, "from 3.82 to 4.77 per nm²": {"rev-vdW-DF2": -4.0, "r²SCAN+rVV10": -4.5, "optB88-vdW": -4.4, "BEEF-vdW": -2.5}}, "note": "An added molecule's energy is a small difference between two layers, which magnifies their errors several times."}, "structure_of_one_layer": {"molecules_per_nm²": 4.77, "cell_Å": [[5.386, -3.591, 0.0], [3.591, 5.386, 0.0], [0.0, 0.0, 36.0]], "atoms_Å": ["Zr 4.94 -1.35 1.00 held", "N 1.80 2.69 1.00 held", "Zr 1.80 2.69 3.29 held", "N 4.04 3.14 3.29 held", "Zr 4.04 3.14 5.58", "N 2.69 -1.80 5.62", "Zr 2.70 -1.80 7.88", "N 2.25 0.47 7.81", "Zr 6.73 1.35 1.00 held", "N 0.00 0.00 1.00 held", "Zr 0.00 0.00 3.29 held", "N 2.24 0.45 3.29 held", "Zr 2.24 0.45 5.57", "N 4.49 0.90 5.62", "Zr 4.48 0.90 7.88", "N 4.03 3.12 7.85", "Zr 2.24 0.45 1.00 held", "N 4.49 0.90 1.00 held", "Zr 4.49 0.90 3.29 held", "N 6.73 1.35 3.29 held", "Zr 6.74 1.34 5.57", "N 0.00 -0.00 5.64", "Zr 0.01 -0.01 7.94", "N 4.92 -1.37 7.85", "Zr 4.04 3.14 1.00 held", "N 2.69 -1.80 1.00 held", "Zr 2.69 -1.80 3.29 held", "N 4.94 -1.35 3.29 held", "Zr 4.94 -1.35 5.58", "N 1.79 2.69 5.64", "Zr 1.79 2.70 7.94", "N 6.75 1.36 7.81", "O 4.69 0.77 10.08", "P 5.58 -0.22 10.88", "O 6.81 -0.64 10.07", "O 4.71 -1.44 11.32", "C 6.08 0.49 12.45", "C 7.18 1.35 12.52", "C 7.61 1.84 13.75", "C 6.94 1.46 14.92", "C 5.83 0.63 14.85", "C 5.39 0.14 13.62", "H 3.84 -1.57 10.81", "H 7.71 1.63 11.61", "H 8.46 2.52 13.79", "H 7.29 1.84 15.89", "H 5.29 0.34 15.76", "H 4.54 -0.53 13.57", "O 3.97 5.14 10.06", "P 4.83 4.17 10.88", "O 6.09 3.73 10.08", "O 4.04 2.90 11.32", "C 5.29 4.90 12.45", "C 5.23 4.14 13.62", "C 5.51 4.73 14.85", "C 5.86 6.08 14.92", "C 5.96 6.83 13.75", "C 5.67 6.25 12.52", "H 4.26 2.04 10.81", "H 4.94 3.08 13.57", "H 5.45 4.12 15.77", "H 6.07 6.54 15.89", "H 6.25 7.88 13.79", "H 5.72 6.85 11.61"]}, "run_times": ["rev-vdW-DF2 relaxation of a molecule in VASP, with the learned potential PET-MAD-S choosing the steps, 2 runs (17 atoms): 363 to 450 s each on 32 vCPUs (AMD EPYC, Intel Xeon).", "single points of a molecule in VASP, in rev-vdW-DF2, optB88-vdW, BEEF-vdW (17 atoms): 207 s on 32 vCPUs (Intel Xeon).", "single points of a molecule in VASP, in r²SCAN+rVV10 (17 atoms): 248 s on 32 vCPUs (AMD EPYC).", "rev-vdW-DF2 relaxation of a molecule in VASP, with the learned potential PET-MAD-S choosing the steps (2 atoms): 160 s on 8 vCPUs (AMD EPYC).", "single points of a molecule in VASP, in rev-vdW-DF2, optB88-vdW, BEEF-vdW (2 atoms): 206 s on 8 vCPUs (AMD EPYC).", "single points of a molecule in VASP, in r²SCAN+rVV10 (2 atoms): 183 s on 8 vCPUs (AMD EPYC).", "search over packings with the learned potential PET-MAD-S and D3, 17 runs (56 to 80 atoms): 237 to 746 s each on 32 vCPUs (AMD EPYC, Intel Xeon).", "rev-vdW-DF2 relaxation in VASP, with the learned potential PET-MAD-S choosing the steps, 7 runs (64 to 80 atoms): 1,139 to 2,414 s each on 32 vCPUs (AMD EPYC, Intel Xeon).", "rev-vdW-DF2 relaxation in VASP, with the learned potential PET-MAD-S choosing the steps, 11 runs (24 to 48 atoms): 446 to 3,990 s each on 16 vCPUs (AMD EPYC, Intel Xeon).", "single points in VASP, in rev-vdW-DF2, optB88-vdW, BEEF-vdW, 4 runs (64 to 80 atoms): 1,662 to 3,160 s each on 32 vCPUs (AMD EPYC, Intel Xeon).", "single points in VASP, in r²SCAN+rVV10, 6 runs (24 to 72 atoms): 1,983 to 3,774 s each on 32 vCPUs (AMD EPYC).", "single points in VASP, in rev-vdW-DF2, with spin, 2 runs (64 to 72 atoms): 554 to 938 s each on 32 vCPUs (AMD EPYC, Intel Xeon).", "single points in VASP, in rev-vdW-DF2, optB88-vdW, BEEF-vdW, 6 runs (24 to 48 atoms): 1,671 to 3,610 s each on 16 vCPUs (AMD EPYC, Intel Xeon).", "search over packings with the learned potential PET-MAD-S and D3, 7 runs (36 to 40 atoms): 186 to 341 s each on 16 vCPUs (AMD EPYC).", "single points in VASP, in rev-vdW-DF2, with spin (40 atoms): 922 s on 16 vCPUs (AMD EPYC)."]}